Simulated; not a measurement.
{"series": "Adsorption of the compounds MCl4 on α-quartz SiO₂(0001) with 9.7 F per nm², beyond DFT", "what_changes": "the central atom M", "about": "These values are gathered from the members' own records, and the series may have further members that aren't given here. A pair of members is compared in the methods that have both. The methods disagree on it if two put it in opposite orders, each by more than any stated margin, and it's otherwise too close to tell if one is within that margin. Signs are counted likewise. A percentage is null where the mean size is within the margin. Agreement between methods doesn't show that they're right.", "quantities": [{"quantity": "adsorption energy, in eV", "methods_and_checks": ["Plane-wave PAW DFT, with one adsorbate in a periodic slab's cell. A learned potential proposed the poses, r²SCAN+rVV10 relaxed the best, and the other functionals took its lowest structure, which they relaxed again on metals and left as it was elsewhere, so another form may be lower in them. Each value is for the lowest structure found in which the adsorbate stays whole, counted from the clean slab and the free adsorbate, and is negative for binding. A member that reacted in every start, or in effect in its lowest structure, is missing. Reactions weren't searched for and no barrier was calculated, so a member with no remark on a lower product may be only metastable too. Members can also differ in their cell, as each one's coverage shows, and unlike surfaces in their slab's thickness and in how fully they're ended. The methods beyond DFT are single points on r²SCAN+rVV10's structures. The RPA takes the whole slab and PBEsol's orbitals, and rSE adds renormalised single excitations. A CCSD(T)-corrected value is RPA+rSE's on the slab, or failing that r²SCAN+rVV10's, plus CCSD(T)'s difference from it on a capped cluster."], "members": [{"member": "SiCl4", "note": "0.7 per nm²; no bond to the surface; in r²SCAN+rVV10 its class is unchecked against measurements; in CCSD(T) its class is unchecked against measurements", "CCSD(T)-corrected": -0.23, "RPA+rSE": -0.26, "RPA": -0.19, "r²SCAN+rVV10": -0.3, "rev-vdW-DF2": -0.24, "RPBE-D3": -0.25, "HSE06-D3": -0.34, "ωB97M-V": -0.31}, {"member": "HfCl4", "note": "0.7 per nm²; Hf bonded to the surface's F at 2.49 Å; in r²SCAN+rVV10 its class is unchecked against measurements; in CCSD(T) its class is unchecked against measurements", "CCSD(T)-corrected": -0.38, "RPA+rSE": -0.42, "RPA": -0.29, "r²SCAN+rVV10": -0.47, "rev-vdW-DF2": -0.31, "RPBE-D3": -0.28, "HSE06-D3": -0.49, "ωB97M-V": -0.47}], "agreement": {"margin": 0.05, "all methods": {"on_each_member's_sign": {"agree": 2, "disagree": 0}, "on_each_pair's_order": {"agree": 0, "disagree": 0, "too_close_to_tell": 1}}, "RPA+rSE against CCSD(T)-corrected": {"on_each_member's_sign": {"agree": 2, "disagree": 0}, "on_each_pair's_order": {"agree": 1, "disagree": 0}, "mean_difference": -0.035, "mean_absolute_difference_as_percent_of_the_mean_size": 11.5, "mean_absolute_difference_in_changes_between_members_as_percent_of_their_mean_size": 6.7}, "RPA against CCSD(T)-corrected": {"on_each_member's_sign": {"agree": 2, "disagree": 0}, "on_each_pair's_order": {"agree": 1, "disagree": 0}, "mean_difference": 0.065, "mean_absolute_difference_as_percent_of_the_mean_size": 21.3, "mean_absolute_difference_in_changes_between_members_as_percent_of_their_mean_size": 33.3}, "r²SCAN+rVV10 against CCSD(T)-corrected": {"on_each_member's_sign": {"agree": 2, "disagree": 0}, "on_each_pair's_order": {"agree": 1, "disagree": 0}, "mean_difference": -0.08, "mean_absolute_difference_as_percent_of_the_mean_size": 26.2, "mean_absolute_difference_in_changes_between_members_as_percent_of_their_mean_size": 13.3}, "rev-vdW-DF2 against CCSD(T)-corrected": {"on_each_member's_sign": {"agree": 2, "disagree": 0}, "on_each_pair's_order": {"agree": 1, "disagree": 0}, "mean_difference": 0.03, "mean_absolute_difference_as_percent_of_the_mean_size": 13.1, "mean_absolute_difference_in_changes_between_members_as_percent_of_their_mean_size": 53.3}, "RPBE-D3 against CCSD(T)-corrected": {"on_each_member's_sign": {"agree": 2, "disagree": 0}, "on_each_pair's_order": {"agree": 0, "disagree": 0, "too_close_to_tell": 1}, "mean_difference": 0.04, "mean_absolute_difference_as_percent_of_the_mean_size": 19.7, "mean_absolute_difference_in_changes_between_members_as_percent_of_their_mean_size": 80.0}, "HSE06-D3 against CCSD(T)-corrected": {"on_each_member's_sign": {"agree": 2, "disagree": 0}, "on_each_pair's_order": {"agree": 1, "disagree": 0}, "mean_difference": -0.11, "mean_absolute_difference_as_percent_of_the_mean_size": 36.1, "mean_absolute_difference_in_changes_between_members_as_percent_of_their_mean_size": 0.0}, "ωB97M-V against CCSD(T)-corrected": {"on_each_member's_sign": {"agree": 2, "disagree": 0}, "on_each_pair's_order": {"agree": 1, "disagree": 0}, "mean_difference": -0.085, "mean_absolute_difference_as_percent_of_the_mean_size": 27.9, "mean_absolute_difference_in_changes_between_members_as_percent_of_their_mean_size": 6.7}}}]}